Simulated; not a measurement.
{"series": "Wet etching by F⁻, with 3 further water molecules: Ge–GeH₃, with H or F on the centre", "what_changes": "the number of F groups on the centre", "about": "These values are gathered from the members' own records, and the series may have further members that aren't given here. A pair of members is compared in the methods that have both. The methods disagree on it if two put it in opposite orders, each by more than any stated margin, and it's otherwise too close to tell if one is within that margin. Signs are counted likewise. A percentage is null where the mean size is within the margin. Agreement between methods doesn't show that they're right.", "quantities": [{"quantity": "the free-energy barrier at 25 °C, in kJ/mol, as the largest rise from the separate reactants, their complex or an intermediate", "methods_and_checks": ["Each cluster is a free molecule, whose name gives the bond that breaks after a dash, or as atoms 1 and 2 of its SMILES, and one step's rate isn't a film's etch rate. The functionals' values are def2-TZVPD single points by PySCF 2.15.1, in SMD water unless another continuum is named, on B3LYP-D4's structures, which a learned potential proposed, and with B3LYP-D4's vibrations. Any CCSD(T) is Psi4 1.11's DLPNO, with MP2's correction to the basis limit and ωB97M-V's solvation. The separate reactants are the cluster alone, and the etchant with its waters, each at 1 mol/L but for water, which is pure. Every method's barrier is along the path whose top is the lowest found by ωB97M-V, though it may start from a minimum beside that path, and every method's highest free energy is on that same path, which needn't be the lowest by the other methods. These calculations missed their check against measurements. ωB97M-V's barriers are 13 kJ/mol (17%) off on average for molecules in water, and order 49 of 53 clearly different pairs rightly, but its differences are about as far off as the measured ones are large. Against films' etch rates it's 27 kJ/mol (30%) off for Si, Ge and their compounds, and 44 (54%) too low for metals' oxides. It orders only 24 of 35 clear pairs of films rightly, and wrongly makes nitride faster than silica in dilute HF, and Ge slower than Si in H₂O₂."], "members": [{"member": "GeH₃–GeH₃", "note": "Direct.", "ωB97M-V": 151.6, "PBE0-D3(BJ)": 152.5, "r²SCAN-D4": 139.5, "LC-ωPBE-D3(BJ)": 165.5, "CCSD(T)": 167.1, "ωB97M-V in C-PCM": 142.1}, {"member": "GeH₂F–GeH₃", "note": "Direct.", "ωB97M-V": 126.6, "PBE0-D3(BJ)": 130.7, "r²SCAN-D4": 122.9, "LC-ωPBE-D3(BJ)": 145.5, "ωB97M-V in C-PCM": 112.7}, {"member": "GeHF₂–GeH₃", "note": "Associative. Its record lists a doubt.", "ωB97M-V": 125.5, "PBE0-D3(BJ)": 130.5, "r²SCAN-D4": 113.9, "LC-ωPBE-D3(BJ)": 147.8, "ωB97M-V in C-PCM": 112.0}, {"member": "GeF₃–GeH₃", "note": "Associative.", "ωB97M-V": 145.2, "PBE0-D3(BJ)": 138.3, "r²SCAN-D4": 128.0, "LC-ωPBE-D3(BJ)": 154.1, "ωB97M-V in C-PCM": 141.2}], "agreement": {"margin": 4.0, "all methods": {"on_each_member's_sign": {"agree": 4, "disagree": 0}, "on_each_pair's_order": {"agree": 4, "disagree": 0, "too_close_to_tell": 2}}, "PBE0-D3(BJ) against ωB97M-V": {"on_each_member's_sign": {"agree": 4, "disagree": 0}, "on_each_pair's_order": {"agree": 5, "disagree": 0, "too_close_to_tell": 1}, "mean_difference": 0.775, "mean_absolute_difference_as_percent_of_the_mean_size": 3.1, "mean_absolute_difference_in_changes_between_members_as_percent_of_their_mean_size": 40.1}, "r²SCAN-D4 against ωB97M-V": {"on_each_member's_sign": {"agree": 4, "disagree": 0}, "on_each_pair's_order": {"agree": 5, "disagree": 0, "too_close_to_tell": 1}, "mean_difference": -11.1, "mean_absolute_difference_as_percent_of_the_mean_size": 8.1, "mean_absolute_difference_in_changes_between_members_as_percent_of_their_mean_size": 42.3}, "LC-ωPBE-D3(BJ) against ωB97M-V": {"on_each_member's_sign": {"agree": 4, "disagree": 0}, "on_each_pair's_order": {"agree": 5, "disagree": 0, "too_close_to_tell": 1}, "mean_difference": 16.0, "mean_absolute_difference_as_percent_of_the_mean_size": 11.7, "mean_absolute_difference_in_changes_between_members_as_percent_of_their_mean_size": 46.6}, "ωB97M-V in C-PCM against ωB97M-V": {"on_each_member's_sign": {"agree": 4, "disagree": 0}, "on_each_pair's_order": {"agree": 4, "disagree": 0, "too_close_to_tell": 2}, "mean_difference": -10.2, "mean_absolute_difference_as_percent_of_the_mean_size": 7.5, "mean_absolute_difference_in_changes_between_members_as_percent_of_their_mean_size": 34.8}}}, {"quantity": "the path's highest free energy above the separate reactants at 25 °C, in kJ/mol", "methods_and_checks": ["Each cluster is a free molecule, whose name gives the bond that breaks after a dash, or as atoms 1 and 2 of its SMILES, and one step's rate isn't a film's etch rate. The functionals' values are def2-TZVPD single points by PySCF 2.15.1, in SMD water unless another continuum is named, on B3LYP-D4's structures, which a learned potential proposed, and with B3LYP-D4's vibrations. Any CCSD(T) is Psi4 1.11's DLPNO, with MP2's correction to the basis limit and ωB97M-V's solvation. The separate reactants are the cluster alone, and the etchant with its waters, each at 1 mol/L but for water, which is pure. Every method's barrier is along the path whose top is the lowest found by ωB97M-V, though it may start from a minimum beside that path, and every method's highest free energy is on that same path, which needn't be the lowest by the other methods. These calculations missed their check against measurements. ωB97M-V's barriers are 13 kJ/mol (17%) off on average for molecules in water, and order 49 of 53 clearly different pairs rightly, but its differences are about as far off as the measured ones are large. Against films' etch rates it's 27 kJ/mol (30%) off for Si, Ge and their compounds, and 44 (54%) too low for metals' oxides. It orders only 24 of 35 clear pairs of films rightly, and wrongly makes nitride faster than silica in dilute HF, and Ge slower than Si in H₂O₂."], "members": [{"member": "GeH₃–GeH₃", "ωB97M-V": 151.6, "PBE0-D3(BJ)": 152.5, "r²SCAN-D4": 139.5, "LC-ωPBE-D3(BJ)": 165.5, "CCSD(T)": 167.1, "ωB97M-V in C-PCM": 142.1}, {"member": "GeH₂F–GeH₃", "ωB97M-V": 126.6, "PBE0-D3(BJ)": 130.7, "r²SCAN-D4": 122.9, "LC-ωPBE-D3(BJ)": 145.5, "ωB97M-V in C-PCM": 112.7}, {"member": "GeHF₂–GeH₃", "ωB97M-V": 125.5, "PBE0-D3(BJ)": 130.5, "r²SCAN-D4": 113.9, "LC-ωPBE-D3(BJ)": 147.8, "ωB97M-V in C-PCM": 105.9}, {"member": "GeF₃–GeH₃", "ωB97M-V": 135.7, "PBE0-D3(BJ)": 135.8, "r²SCAN-D4": 112.7, "LC-ωPBE-D3(BJ)": 150.6, "ωB97M-V in C-PCM": 116.0}], "agreement": {"margin": 4.0, "all methods": {"on_each_member's_sign": {"agree": 4, "disagree": 0}, "on_each_pair's_order": {"agree": 3, "disagree": 1, "too_close_to_tell": 2}}, "PBE0-D3(BJ) against ωB97M-V": {"on_each_member's_sign": {"agree": 4, "disagree": 0}, "on_each_pair's_order": {"agree": 5, "disagree": 0, "too_close_to_tell": 1}, "mean_difference": 2.53, "mean_absolute_difference_as_percent_of_the_mean_size": 1.9, "mean_absolute_difference_in_changes_between_members_as_percent_of_their_mean_size": 20.5}, "r²SCAN-D4 against ωB97M-V": {"on_each_member's_sign": {"agree": 4, "disagree": 0}, "on_each_pair's_order": {"agree": 3, "disagree": 1, "too_close_to_tell": 2}, "mean_difference": -12.6, "mean_absolute_difference_as_percent_of_the_mean_size": 9.3, "mean_absolute_difference_in_changes_between_members_as_percent_of_their_mean_size": 66.8}, "LC-ωPBE-D3(BJ) against ωB97M-V": {"on_each_member's_sign": {"agree": 4, "disagree": 0}, "on_each_pair's_order": {"agree": 4, "disagree": 0, "too_close_to_tell": 2}, "mean_difference": 17.5, "mean_absolute_difference_as_percent_of_the_mean_size": 13.0, "mean_absolute_difference_in_changes_between_members_as_percent_of_their_mean_size": 33.4}, "ωB97M-V in C-PCM against ωB97M-V": {"on_each_member's_sign": {"agree": 4, "disagree": 0}, "on_each_pair's_order": {"agree": 4, "disagree": 0, "too_close_to_tell": 2}, "mean_difference": -15.7, "mean_absolute_difference_as_percent_of_the_mean_size": 11.6, "mean_absolute_difference_in_changes_between_members_as_percent_of_their_mean_size": 41.5}}}]}